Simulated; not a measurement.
{"reaction": "ReCl5 + Al(N(CH3)2)3 → Re(N(CH3)2)Cl4 + Al(N(CH3)2)2Cl", "what": "Exchange of ligands in the gas: Cl on Re changes places with N(CH3)2 on the Al of Al(N(CH3)2)3.", "about": "One reaction of two uncharged molecules in the gas. The first is a precursor for atomic layer or chemical vapour deposition, a fragment of one or the product of its earlier exchanges, and the other a co-reactant, etchant, by-product or radical that it may meet. Such reactions run where doses overlap, and are only analogues of those on a surface. The reaction was listed by rule, so the same pair may react faster in another way, and its molecules may never have been made. Each is taken as a monomer, though some, such as BH3 and many of Al's, dimerise. Formulas show which atoms are joined, and no multiple bonds.", "method": {"program": "PySCF 2.15.1, in Gaussian basis sets with density fitting. Elements beyond Kr have scalar-relativistic core potentials, and lighter ones no relativity.", "search": "The learned potential OrbMol-v2 searched each molecule's shapes, conformers and spins. It sought the path from random guesses with the bonds half made, and by drawing the free molecules together, and followed each saddle down on both sides. Isomers of one complex are taken to interconvert freely.", "structures": "The lowest few forms of each molecule and the lowest path's saddles were relaxed in ωB97X-D3(BJ), in def2-TZVP with def2-SVP on C and H. So were that path's intermediates, and the reactants' complex and the deepest one where the potential binds them by over 34 kJ/mol, in one whole spin. That functional also gave the harmonic vibrations (by finite differences), the dipoles, the Mayer bond orders and the Hirshfeld charges, whose free atoms are spherical, spin-restricted Hartree–Fock ones.", "energies": "Single points on those structures in def2-TZVPD, with no counterpoise correction. ωB97M-V is the main method, and each molecule has the spin that is lowest in it. Open shells are unrestricted, and so is a singlet saddle, pair's complex or molecule with a partly filled d shell, where ωB97X-D3(BJ) finds that lower. Those states were tested for stability only in that functional, from which the others start. The d⁰ molecules of Cr, Ru and Os were tested too, unless a doubt says otherwise, but are taken as open shells only where all four functionals prefer that by 8 kJ/mol or more, since exact exchange favours it. Other singlet molecules are restricted and untested. r²SCAN has no exact exchange, and usually puts barriers too low. Spin–orbit coupling is left out, but for the levels of free O, OH and halogen atoms, which are from separate first-order PBE0 runs in our DFT code.", "thermal_terms": "Ideal gases at 1 bar, of rigid rotors with unscaled harmonic vibrations, each in one conformer. The entropy of modes under about 100 cm⁻¹ is damped by Grimme's formula. All the methods share these terms.", "rates": "Transition-state theory from the free reactants over each saddle, with Eckart's tunnelling. That is in series with their meeting, as hard spheres 5 Å across, and with the products' parting, by detailed balance with such a meeting (or for a single product, with its falling apart at kT/h). They're forward rates, in the limit of high pressure, with any complex in a steady state. An error of 10 kJ/mol changes one eightfold at 300 °C. The shared entropies' error can be tenfold too, and isn't in the spread."}, "known_errors": ["Against measurements on small molecules, ωB97M-V missed three of our five marks. Its reaction enthalpies are off by 7 kJ/mol on average (8%) in 27 cases with no transition metal, which passed, and by 20 (24%) in 14 with one, which missed. Its 16 rates of abstraction are off threefold on average, which passed. Its 12 other rates are off twentyfold, and their changes between like cases by 106%, which missed. The worst are its only two of transition metals: Ti(NMe2)4 with NH3 is ten million times too slow, for no known reason, and Fe(CO)4 with H2, which changes spin, 20,000 times too fast. Its 20 activation energies are off by 7 kJ/mol (42%), which missed. In that order CCSD(T), which lacks that Ti case, is off by 6%, 16%, elevenfold, eightfold and 21%. Four more cases have no calculated rate. Nearly all the rates are of silanes and germanes, and none is of Mo, W, Ru, Rh or Ir, nor of an exchange between centres, a silylation, an addition to an oxo or a transfer of O.", "In 47 random cases with a rate, most of them small, a separate search from other random starts gave one over ten times higher in 1 (2%), by 300,000 times, and over ten times lower in 2.", "DFT refines only the potential's lowest saddle for a stage, unless that fails. "], "molecules": {"ReCl5": {"spin": "triplet", "other_spins_over_it_kJ_mol": {"singlet, as one determinant that mixes spins (⟨S²⟩ is 1.00 in ωB97M-V), so the pure spin's gap can be twice this": {"ωB97M-V": 32.3, "PW6B95-D3(BJ)": 27.5, "PBE0-D3(BJ)": 29.9, "r²SCAN-D4": 32.7}}, "reacting_bonds": ["Re–Cl 2.29 Å, order 1.04"], "charges_e": ["Re +0.46"], "dipole_D": 0.01, "symmetry_number": 6}, "Al(N(CH3)2)3": {"spin": "singlet", "reacting_bonds": ["Al–N 1.78 Å, order 1.11"], "charges_e": ["Al +0.58"], "dipole_D": 0.0, "symmetry_number": 6}, "Re(N(CH3)2)Cl4": {"spin": "triplet", "other_spins_over_it_kJ_mol": {"singlet, as one determinant that mixes spins (⟨S²⟩ is 1.00 in ωB97M-V), so the pure spin's gap can be twice this": {"ωB97M-V": 33.9, "PW6B95-D3(BJ)": 28.8, "PBE0-D3(BJ)": 31.4, "r²SCAN-D4": 33.8}}, "reacting_bonds": ["Re–N 1.83 Å, order 1.44"], "charges_e": ["Re +0.49"], "dipole_D": 5.64, "symmetry_number": 2}, "Al(N(CH3)2)2Cl": {"spin": "singlet", "reacting_bonds": ["Al–Cl 2.10 Å, order 1.13"], "charges_e": ["Al +0.57"], "dipole_D": 2.26, "symmetry_number": 2}}, "reaction_enthalpy_at_298_K_kJ_mol": {"ωB97M-V": -145.1, "PW6B95-D3(BJ)": -138.7, "PBE0-D3(BJ)": -142.5, "r²SCAN-D4": -139.8, "range": "6.4 kJ/mol, 5% of their mean size", "signs": "agree"}, "of_which_zero_point_kJ_mol": 2.2, "reaction_entropy_at_298_K_J_mol_K": 29.0, "ωB97M-V_reaction_free_energy_at_1_bar_kJ_mol": {"100 °C": -155.6, "200 °C": -158.1, "300 °C": -160.5, "400 °C": -162.8}, "paths": [{"whole_spin": "triplet", "tries": 264, "path": "The lowest found. A lower one may exist.", "stages": [{"saddle_between": "the reactants' complex and an intermediate with both the old and the new bonds, by descents in DFT", "imaginary_mode_cm-1": "37i", "enthalpy_over_the_free_reactants_at_298_K_kJ_mol": {"ωB97M-V": -33.3, "PW6B95-D3(BJ)": -43.1, "PBE0-D3(BJ)": -39.6, "r²SCAN-D4": -49.4, "range": "16.1 kJ/mol, 39% of their mean size", "signs": "agree"}, "of_which_zero_point_kJ_mol": 2.0, "entropy_at_298_K_J_mol_K": -180.3, "parting": ["Re–Cl 2.33 Å, order 0.88", "Al–N 1.80 Å, order 1.06"], "forming": ["Re–N 3.77 Å, order 0.04", "Al–Cl 2.75 Å, order 0.22"], "charge_on_the_first_reactants_atoms_e": 0.23, "spin_on_them": 1.98, "structure_Å": "Re 0.00 0.00 0.00; Cl 0.30 1.00 2.03; Cl 0.05 -1.98 0.95; Cl 1.93 0.73 -0.73; Cl -0.37 -1.06 -2.04; Cl -1.71 1.31 -0.39; Al -2.67 -2.48 -1.53; C -0.79 -4.57 -1.81; H 0.16 -4.56 -1.24; H -0.98 -5.62 -2.11; H -0.62 -3.99 -2.74; N -1.89 -4.01 -1.05; C -2.18 -4.79 0.14; H -2.38 -5.85 -0.11; H -3.08 -4.40 0.64; H -1.35 -4.78 0.87; C -3.17 -0.98 -3.93; H -4.15 -0.81 -4.41; H -2.99 -0.14 -3.23; H -2.40 -0.90 -4.72; N -3.11 -2.25 -3.24; C -3.28 -3.37 -4.15; H -3.21 -4.32 -3.60; H -2.50 -3.38 -4.94; H -4.26 -3.34 -4.66; C -3.34 -1.61 1.17; H -4.29 -1.94 1.63; H -2.57 -2.34 1.45; H -3.07 -0.64 1.66; N -3.46 -1.47 -0.26; C -4.54 -0.57 -0.61; H -5.50 -0.90 -0.17; H -4.36 0.46 -0.25; H -4.67 -0.52 -1.70"}, {"no_saddle_in_DFT": "The potential has one between an intermediate with both the old and the new bonds and the products' complex. DFT converged one from it, but its descents didn't reach those minima.", "electronic_energy_of_the_potentials_saddle_over_the_free_reactants_kJ_mol": {"ωB97M-V": -156.0, "PW6B95-D3(BJ)": -157.4, "PBE0-D3(BJ)": -151.8, "r²SCAN-D4": -149.1, "range": "8.3 kJ/mol, 5% of their mean size", "signs": "agree"}}], "lowest_complexes_found": [{"what": "the products' complex", "enthalpy_over_the_free_reactants_at_298_K_kJ_mol": {"ωB97M-V": -247.2, "PW6B95-D3(BJ)": -241.7, "PBE0-D3(BJ)": -240.9, "r²SCAN-D4": -239.9, "range": "7.3 kJ/mol, 3% of their mean size", "signs": "agree"}, "entropy_at_298_K_J_mol_K": -179.4, "parting": ["Re–Cl 2.48 Å, order 0.56", "Al–N 3.55 Å, order 0.00"], "forming": ["Re–N 1.92 Å, order 1.26", "Al–Cl 2.26 Å, order 0.69"], "other_bonds_between_the_two": ["Cl–Al 2.26 Å, order 0.68"], "charge_on_the_first_reactants_atoms_e": -0.2, "spin_on_them": 2.32}, {"what": "an intermediate with both the old and the new bonds", "enthalpy_over_the_free_reactants_at_298_K_kJ_mol": {"ωB97M-V": -162.7, "PW6B95-D3(BJ)": -159.9, "PBE0-D3(BJ)": -157.3, "r²SCAN-D4": -173.5, "range": "16.2 kJ/mol, 10% of their mean size", "signs": "agree"}, "entropy_at_298_K_J_mol_K": -196.4, "parting": ["Re–Cl 2.47 Å, order 0.57", "Al–N 2.00 Å, order 0.57"], "forming": ["Re–N 2.10 Å, order 0.71", "Al–Cl 2.25 Å, order 0.69"], "charge_on_the_first_reactants_atoms_e": -0.02, "spin_on_them": 1.97}, {"what": "the reactants' complex", "enthalpy_over_the_free_reactants_at_298_K_kJ_mol": {"ωB97M-V": -32.7, "PW6B95-D3(BJ)": -41.0, "PBE0-D3(BJ)": -38.0, "r²SCAN-D4": -46.1, "range": "13.4 kJ/mol, 34% of their mean size", "signs": "agree"}, "entropy_at_298_K_J_mol_K": -160.9, "parting": ["Re–Cl 2.32 Å, order 0.88", "Al–N 1.79 Å, order 1.08"], "forming": ["Re–N 4.04 Å, order 0.00", "Al–Cl 2.75 Å, order 0.22"], "charge_on_the_first_reactants_atoms_e": 0.24, "spin_on_them": 1.98}]}], "rates": {"°C": [100, 200, 300, 400], "log10_rate_constant_cm3_per_molecule_and_s": {"ωB97M-V": [-11.3, -12.2, -12.8, -13.2], "PW6B95-D3(BJ)": [-10.1, -11.1, -11.9, -12.4], "PBE0-D3(BJ)": [-10.5, -11.5, -12.2, -12.7], "r²SCAN-D4": [-9.8, -10.5, -11.3, -11.9], "range": [1.5, 1.7, 1.5, 1.3]}, "ωB97M-V_log10_chance_per_collision": [-1.6, -2.6, -3.2, -3.6], "ωB97M-V_limited_at_300_°C_by": "a saddle", "ωB97M-V_tunnelling_factor_at_the_highest_saddle": [1.0, 1.0, 1.0, 1.0]}, "doubts": ["An open 5d shell has strong spin–orbit coupling, which is left out, and can move these energies by tens of kJ/mol.", "Some of these results are doubtful; see the notes after them."], "notes_on_the_results": {"doubts": ["A complex mixes spins (⟨S²⟩ is 2.21 in ωB97M-V, for 2), so one determinant describes it poorly, and nothing was projected out.", "A stage of the triplet path has no saddle in DFT, and its rate takes that stage to be no bottleneck.", "Its highest saddle lies below the free reactants in electronic energy, where transition-state theory overstates the rate. No barrier was sought on the way into the complex before it."]}, "run_times": ["search over shapes, conformers and spins, with the learned potential OrbMol-v2, 3 runs (6 to 20 atoms): 32 to 85 s each on 4 vCPUs (AMD EPYC).", "ωB97X-D3(BJ) relaxations and vibrations, and single points in four functionals, in PySCF, 2 runs (6 to 28 atoms): 1,302 to 3,505 s each on 16 vCPUs (AMD EPYC).", "search over shapes, conformers and spins, with the learned potential OrbMol-v2 (28 atoms): 123 s on 16 vCPUs (AMD EPYC).", "ωB97X-D3(BJ) relaxations and vibrations, and single points in four functionals, in PySCF, 2 runs (14 to 20 atoms): 1,005 to 7,715 s each on 8 vCPUs (AMD EPYC, Intel Xeon).", "search for a reaction's path, with the learned potential OrbMol-v2, 2 runs (34 atoms): 2,505 to 2,532 s each on 16 vCPUs (AMD EPYC).", "ωB97X-D3(BJ) saddle search and vibrations, and single points in four functionals, in PySCF (34 atoms): 56,113 s on 32 vCPUs (Intel Xeon).", "a saddle search in PySCF, with no result as it passed its time limit: 60,004 s on 32 vCPUs (AMD EPYC).", "ωB97X-D3(BJ) saddle search and vibrations, and single points in four functionals, in PySCF (34 atoms): 57,422 s on 60 vCPUs (AMD EPYC).", "ωB97X-D3(BJ) relaxation of a complex, its vibrations, and single points in four functionals, in PySCF, 3 runs (34 atoms): 12,700 to 35,593 s each on 32 vCPUs (AMD EPYC, Intel Xeon)."]}